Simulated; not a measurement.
{"property": "how strain changes a point defect's energies", "host": "germanium", "formula": "Ge", "defect": "Y on a site of Ge", "symbol": "Y_Ge", "method": "Plane-wave PAW DFT, in a supercell of 256 sites with one k-point away from Γ, Gaussian smearing of 0.01 eV and no symmetry, at 0 K and without vibrations, dispersion or spin–orbit coupling. Each charge starts from its own lowest site, structure and spin, which a search of many sites, rebonded shapes and random moves had found in r²SCAN and HSE06, without strain. Other low shapes or spins were tried again here, and any that came lower was taken. HSE06 relaxed the atoms to 0.005 eV/Å without strain, and to 0.01 at each strain of the series. DD-r²SCAN and r²SCAN each moved the atoms again, without strain. Each method has its own lattice and elastic constants, and its cutoff's middle is 390 eV in HSE06, 450 eV in DD-r²SCAN and 450 eV in r²SCAN. DD-r²SCAN is a dielectric-dependent global hybrid on r²SCAN, whose 5.8% of exact exchange is the inverse of r²SCAN's optical permittivity. Each relaxed cell was searched for lower electronic states. A strained one starts from the unstrained structure and magnetic order, so another form may come lower under strain. Dipoles come from the stress less the perfect supercell's, averaged over the defect's own symmetry. Charged formation energies have Kumagai and Oba's correction, with r²SCAN's static permittivity and its slope in the strain. Their dipoles take the band edge's own slope, in place of the program's estimated offset.", "known_error": "Against measurements, and as a share of their mean size, HSE06 missed the volumes of 12 dopants in Si, Ge, GaAs and diamond by 20% on average, the pressure shifts of 16 levels in Si, Ge, GaAs and InP by 19%, and the traceless dipoles of 6 defects in Si and diamond by 26%, with every clear sign right. Most of those levels' shifts are largely the band's own. No other host was checked, and so no oxide or nitride.", "definitions": "Strain and stress are positive in tension. The conventional cell's a lies along x and its b in the plane of x and y, and tensors are listed as xx, yy, zz, yz, xz and xy. The elastic dipole is minus the formation energy's slope in the strain, with the atoms' chemical potentials fixed. The relaxation volume is that energy's slope in the pressure, where 1 Å³ is 6.24 meV/GPa. It's the crystal's change of volume at a fixed number of sites. An atom's listed neighbours are only its nearest, and may leave out bonds that are over about a tenth longer. A charged defect's values depend on where its electrons go, and have the Fermi level tied to the valence band's top unless they name the conduction band. Where a strain splits either edge, dipoles and slopes take its mean, while the series takes the highest valence state and the lowest conduction one. Germanium's gap and conduction edge are taken at L, as in the real crystal, though a method can put Γ lower. Under biaxial strain the crystal is a film on the named plane with a free face, and under uniaxial stress a bar along the named direction with free sides, both by linear elasticity. Slopes are for the printed orientation under each equivalent plane or direction. The series takes at each sign the one that lowers the energy most, as if the defect could turn. Each charge is oriented and turned by itself, so the difference of two charges' printed slopes needn't be a level's.", "notes": ["In this host relaxation volumes, and the slopes that follow from them, depend on the supercell's size. In r²SCAN a larger supercell changed 9 of 13 tested states' relaxation volumes in this host by 12 to 36%."], "host_crystal": {"space_group": "Fd-3m", "a_b_c_Å": {"HSE06": [5.686, 5.686, 5.686], "DD-r²SCAN": [5.667, 5.667, 5.667], "r²SCAN": [5.676, 5.676, 5.676]}, "volume_per_atom_Å3": {"HSE06": 22.98, "DD-r²SCAN": 22.75, "r²SCAN": 22.86}, "bulk_modulus_GPa": {"HSE06": 72, "DD-r²SCAN": 74, "r²SCAN": 72}, "elastic_constants_in_HSE06_GPa": {"C11": 128, "C12": 44, "C44": 68}, "band_gap_eV": {"HSE06": 0.74, "DD-r²SCAN": 0.67, "r²SCAN": 0.43}, "gap_under_pressure_meV_per_GPa": {"HSE06": 50.6, "DD-r²SCAN": 48.3, "r²SCAN": 46.5}, "dipole_to_add_per_unit_charge_for_the_conduction_band_in_HSE06_eV": [3.7, 3.7, 3.7, 0.0, 0.0, 0.0]}, "states": [{"charge": 1, "net_spin_μB": 0, "structure_in_HSE06": {"point_group_within_0.04_Å": "3m", "in_words": "One Y lies between the sites, with 3 Ge at 2.71 Å, 3 Ge at 2.89 Å and 3 Ge at 3.33 Å. A site of Ge, which in the perfect crystal has 4 neighbours at a mean 2.46 Å, is empty, with 1 Ge at 2.14 Å and 3 Ge at 2.54 Å from its middle. The host's other largest moves are Ge by 0.32 Å.", "nearest_atoms_Å": ["Y 0.49 -0.49 0.49", "Ge -1.72 1.72 -1.72", "Ge 0.86 -0.86 -2.17", "Ge -2.17 -0.86 0.86", "Ge 0.86 2.17 0.86", "Ge 2.38 0.61 2.38", "Ge 2.38 -2.38 -0.61", "Ge -0.61 -2.38 2.38", "Ge 0.92 -3.76 0.92", "Ge 3.76 -0.92 0.92", "Ge 0.92 -0.92 3.76"]}, "Bader_charges_and_volumes_in_HSE06": "Y +1.61 e and 16.0 Å³", "elastic_dipole_eV": {"HSE06": [6.3, 6.3, 6.3, 6.2, -6.2, 6.2], "DD-r²SCAN": [6.8, 6.8, 6.8, 6.5, -6.5, 6.5], "r²SCAN": [6.6, 6.6, 6.6, 6.4, -6.4, 6.4]}, "relaxation_volume_Å3": {"HSE06": 14.1, "DD-r²SCAN": 14.7, "r²SCAN": 14.8}, "relaxation_volume_with_the_Fermi_level_at_the_conduction_band_Å3": {"HSE06": 22.2, "DD-r²SCAN": 22.5, "r²SCAN": 22.3}, "slopes_of_the_formation_energy": {"meV_per_%_of_biaxial_strain": {"(0 0 1), (0 1 0), (1 0 0)": {"HSE06": -83, "DD-r²SCAN": -88, "r²SCAN": -86}}, "meV_per_%_of_strain_under_uniaxial_stress": {"[1 1 0], [1 0 -1], [0 1 1]": {"HSE06": -104, "DD-r²SCAN": -109, "r²SCAN": -108}, "[1 -1 0], [1 0 1], [0 1 -1]": {"HSE06": 23, "DD-r²SCAN": 23, "r²SCAN": 23}}}}, {"charge": -1, "net_spin_μB": 0, "structure_in_HSE06": {"point_group_within_0.04_Å": "3m", "in_words": "One Y has 3 Ge at 2.83 to 2.84 Å, 1 Ge at 2.99 Å and 3 Ge at 3.31 to 3.32 Å, and lies 0.96 Å from a site of Ge, which in the perfect crystal has 4 neighbours at a mean 2.46 Å. One Ge lies between the sites, with 3 Ge at 2.51 to 2.52 Å, 3 Ge at 2.98 Å and 1 Y at 2.99 Å. A site of Ge, which in the perfect crystal has 4 neighbours at a mean 2.46 Å, is empty, with 1 Y at 1.50 Å and 3 Ge at 2.53 Å from its middle.", "nearest_atoms_Å": ["Ge -0.86 0.86 -0.86", "Y 0.87 -0.86 0.87", "Ge -1.44 -1.52 -1.44", "Ge 1.52 1.43 -1.44", "Ge -1.44 1.43 1.52", "Ge 0.04 -2.78 2.78", "Ge 2.79 -0.05 2.79", "Ge 2.78 -2.79 0.04", "Ge -2.87 2.87 0.06", "Ge -2.87 -0.06 -2.87", "Ge 0.06 2.87 -2.87"]}, "Bader_charges_and_volumes_in_HSE06": "Y +1.75 e and 18.0 Å³; Ge -0.12 e and 20.9 Å³", "elastic_dipole_eV": {"HSE06": [4.9, 4.9, 4.9, 2.5, -2.5, 2.5], "DD-r²SCAN": [5.4, 5.4, 5.4, 2.4, -2.4, 2.4], "r²SCAN": [5.1, 5.1, 5.1, 2.4, -2.4, 2.4]}, "relaxation_volume_Å3": {"HSE06": 10.9, "DD-r²SCAN": 11.7, "r²SCAN": 11.5}, "relaxation_volume_with_the_Fermi_level_at_the_conduction_band_Å3": {"HSE06": 2.8, "DD-r²SCAN": 4.0, "r²SCAN": 4.0}, "slopes_of_the_formation_energy": {"meV_per_%_of_biaxial_strain": {"(0 0 1), (0 1 0), (1 0 0)": {"HSE06": -64, "DD-r²SCAN": -70, "r²SCAN": -67}}, "meV_per_%_of_strain_under_uniaxial_stress": {"[1 1 0], [1 0 -1], [0 1 1]": {"HSE06": -57, "DD-r²SCAN": -59, "r²SCAN": -58}, "[1 -1 0], [1 0 1], [0 1 -1]": {"HSE06": -6, "DD-r²SCAN": -10, "r²SCAN": -8}}}}], "levels": [{"transition": "(+1/-1)", "notes": ["In r²SCAN it lies outside the gap."], "above_the_valence_band_eV": {"HSE06": 0.06, "DD-r²SCAN": 0.05, "r²SCAN": -0.03}, "growth_of_its_distance_from_the_valence_band_meV_per_GPa": {"HSE06": -10, "DD-r²SCAN": -9, "r²SCAN": -10}, "growth_of_its_distance_from_the_conduction_band_meV_per_GPa": {"HSE06": 61, "DD-r²SCAN": 58, "r²SCAN": 57}}], "agreement_of_the_methods": "Each of the defect's volumes and slopes has 3 methods. Of the 12 that aren't close to zero, they agree on every sign, and their range is a median 6% of the largest size. They agree on the order of the charges' volumes.", "series_in_HSE06": {"hydrostatic_pressure": {"volume_change_%": [-1.5, 0.0, 1.5], "pressure_GPa": [1.13, 0.0, -1.04], "band_gap_eV": [0.796, 0.74, 0.686], "charge_+1": {"change_in_formation_energy_meV": [90, 0, -99], "the_same_at_the_conduction_band_meV": [146, 0, -154], "mean_distance_from_Y_to_its_6_nearest_Ge_Å": [2.79, 2.801, 2.811]}, "charge_-1": {"change_in_formation_energy_meV": [72, 0, -76], "mean_distance_from_Y_to_its_4_nearest_Ge_Å": [2.862, 2.875, 2.887]}, "(+1/-1)_above_the_valence_band_eV": [0.049, 0.058, 0.069]}, "biaxial_strain_on_(0 0 1)_unless_another_is_named": {"strain_%": [-2.0, -1.0, 0.0, 1.0, 2.0], "stress_GPa": [-3.05, -1.47, 0.0, 1.36, 2.62], "volume_change_per_unit_strain": 1.3, "band_gap_eV": [0.715, 0.735, 0.74, 0.598, 0.45], "rise_of_the_valence_top_beyond_its_mean_slope_meV": [101, 48, 0, 91, 179], "what_spin–orbit_coupling_would_add_to_that_rise_meV": [1, 0, 0, -35, -54], "charge_+1": {"change_in_formation_energy_meV": [204, 116, 0, -5, -38], "the_same_at_the_conduction_band_meV": [179, 110, 0, -148, -329], "mean_distance_from_Y_to_its_6_nearest_Ge_Å": [2.785, 2.793, 2.801, 2.811, 2.822]}, "charge_-1": {"change_in_formation_energy_meV": [-20, 4, 0, -167, -353], "mean_distance_from_Y_to_its_4_nearest_Ge_Å": [2.852, 2.864, 2.875, 2.885, 2.896]}, "(+1/-1)_above_the_valence_band_eV": [-0.054, 0.002, 0.058, -0.023, -0.1], "notes": ["At -2%, +1% and +2%, (+1/-1) lies in the valence band, so the charge +1 isn't stable in the gap there, though the supercell holds it."]}, "uniaxial_stress_along_[1 1 0]_unless_another_is_named": {"strain_%": [-1.0, 0.0, 1.0], "stress_GPa": [-1.42, 0.0, 1.35], "volume_change_per_unit_strain": 0.64, "band_gap_eV": [0.639, 0.74, 0.616], "rise_of_the_valence_top_beyond_its_mean_slope_meV": [68, 0, 44], "what_spin–orbit_coupling_would_add_to_that_rise_meV": [-27, 0, -12], "charge_+1": {"direction": ["[1 -1 0]", null, "[1 1 0]"], "change_in_formation_energy_meV": [30, 0, -62], "the_same_at_the_conduction_band_meV": [-72, 0, -187], "mean_distance_from_Y_to_its_6_nearest_Ge_Å": [2.801, 2.801, 2.81]}, "charge_-1": {"direction": ["[1 -1 0]", null, "[1 1 0]"], "change_in_formation_energy_meV": [-70, 0, -108], "mean_distance_from_Y_to_its_4_nearest_Ge_Å": [2.869, 2.875, 2.88]}, "(+1/-1)_above_the_valence_band_eV": [0.008, 0.058, 0.035]}}, "run_times": ["HSE06 relaxation and search for lower states of the perfect supercell, in the DFT code (256 atoms): 84 s on one H200.", "HSE06 relaxation and search for lower states, in the DFT code, 2 runs (256 atoms): 92 to 102 s each on one H200.", "HSE06 relaxations and searches for lower states under strain of the perfect supercell, in the DFT code, 4 runs (256 atoms): 146 to 266 s each on one H200.", "HSE06 relaxations and searches for lower states under strain, in the DFT code, 2 runs (256 atoms): 691 to 694 s each on one H200.", "r²SCAN relaxation and search for lower states of the perfect supercell, in the DFT code (256 atoms): 252 s on 32 vCPUs (AMD EPYC).", "r²SCAN relaxation, in the DFT code, 2 runs (256 atoms): 233 to 288 s each on 16 vCPUs (AMD EPYC, Intel Xeon).", "DD-r²SCAN relaxation and search for lower states of the perfect supercell, in the DFT code (256 atoms): 108 s on one H200.", "DD-r²SCAN relaxation and search for lower states, in the DFT code, 2 runs (256 atoms): 106 s each on one H200.", "r²SCAN relaxation and search for lower states, in the DFT code, 2 runs (256 atoms): 406 to 777 s each on 32 vCPUs (AMD EPYC, Intel Xeon)."]}